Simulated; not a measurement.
{"series": "Wet etching by F⁻, with 3 further water molecules: Ge–OGe(OH)₃, with OH or F on the centre", "what_changes": "the number of F groups on the centre", "about": "These values are gathered from the members' own records, and the series may have further members that aren't given here. A pair of members is compared in the methods that have both. The methods disagree on it if two put it in opposite orders, each by more than any stated margin, and it's otherwise too close to tell if one is within that margin. Signs are counted likewise. A percentage is null where the mean size is within the margin. Agreement between methods doesn't show that they're right.", "quantities": [{"quantity": "the free-energy barrier at 25 °C, in kJ/mol, as the largest rise from the separate reactants, their complex or an intermediate", "methods_and_checks": ["Each cluster is a free molecule, whose name gives the bond that breaks after a dash, or as atoms 1 and 2 of its SMILES, and one step's rate isn't a film's etch rate. The functionals' values are def2-TZVPD single points by PySCF 2.15.1, in SMD water unless another continuum is named, on B3LYP-D4's structures, which a learned potential proposed, and with B3LYP-D4's vibrations. Any CCSD(T) is Psi4 1.11's DLPNO, with MP2's correction to the basis limit and ωB97M-V's solvation. The separate reactants are the cluster alone, and the etchant with its waters, each at 1 mol/L but for water, which is pure. Every method's barrier is along the path whose top is the lowest found by ωB97M-V, though it may start from a minimum beside that path, and every method's highest free energy is on that same path, which needn't be the lowest by the other methods. These calculations missed their check against measurements. ωB97M-V's barriers are 13 kJ/mol (17%) off on average for molecules in water, and order 49 of 53 clearly different pairs rightly, but its differences are about as far off as the measured ones are large. Against films' etch rates it's 27 kJ/mol (30%) off for Si, Ge and their compounds, and 44 (54%) too low for metals' oxides. It orders only 24 of 35 clear pairs of films rightly, and wrongly makes nitride faster than silica in dilute HF, and Ge slower than Si in H₂O₂."], "members": [{"member": "Ge(OH)₃–OGe(OH)₃", "note": "Associative.", "ωB97M-V": 59.9, "PBE0-D3(BJ)": 53.5, "r²SCAN-D4": 53.1, "LC-ωPBE-D3(BJ)": 62.1, "ωB97M-V in C-PCM": 62.3}, {"member": "Ge(OH)F₂–OGe(OH)₃", "note": "Associative.", "ωB97M-V": 27.4, "PBE0-D3(BJ)": 25.7, "r²SCAN-D4": 19.7, "LC-ωPBE-D3(BJ)": 22.8, "ωB97M-V in C-PCM": 30.9}, {"member": "GeF₃–OGe(OH)₃", "note": "Associative.", "ωB97M-V": 36.5, "PBE0-D3(BJ)": 32.7, "r²SCAN-D4": 36.8, "LC-ωPBE-D3(BJ)": 36.5, "ωB97M-V in C-PCM": 41.3}], "agreement": {"margin": 4.0, "all methods": {"on_each_member's_sign": {"agree": 3, "disagree": 0}, "on_each_pair's_order": {"agree": 3, "disagree": 0}}, "PBE0-D3(BJ) against ωB97M-V": {"on_each_member's_sign": {"agree": 3, "disagree": 0}, "on_each_pair's_order": {"agree": 3, "disagree": 0}, "mean_difference": -3.97, "mean_absolute_difference_as_percent_of_the_mean_size": 9.6, "mean_absolute_difference_in_changes_between_members_as_percent_of_their_mean_size": 14.5}, "r²SCAN-D4 against ωB97M-V": {"on_each_member's_sign": {"agree": 3, "disagree": 0}, "on_each_pair's_order": {"agree": 3, "disagree": 0}, "mean_difference": -4.73, "mean_absolute_difference_as_percent_of_the_mean_size": 12.0, "mean_absolute_difference_in_changes_between_members_as_percent_of_their_mean_size": 24.6}, "LC-ωPBE-D3(BJ) against ωB97M-V": {"on_each_member's_sign": {"agree": 3, "disagree": 0}, "on_each_pair's_order": {"agree": 3, "disagree": 0}, "mean_difference": -0.8, "mean_absolute_difference_as_percent_of_the_mean_size": 5.5, "mean_absolute_difference_in_changes_between_members_as_percent_of_their_mean_size": 20.9}, "ωB97M-V in C-PCM against ωB97M-V": {"on_each_member's_sign": {"agree": 3, "disagree": 0}, "on_each_pair's_order": {"agree": 3, "disagree": 0}, "mean_difference": 3.57, "mean_absolute_difference_as_percent_of_the_mean_size": 8.6, "mean_absolute_difference_in_changes_between_members_as_percent_of_their_mean_size": 7.4}}}, {"quantity": "the path's highest free energy above the separate reactants at 25 °C, in kJ/mol", "methods_and_checks": ["Each cluster is a free molecule, whose name gives the bond that breaks after a dash, or as atoms 1 and 2 of its SMILES, and one step's rate isn't a film's etch rate. The functionals' values are def2-TZVPD single points by PySCF 2.15.1, in SMD water unless another continuum is named, on B3LYP-D4's structures, which a learned potential proposed, and with B3LYP-D4's vibrations. Any CCSD(T) is Psi4 1.11's DLPNO, with MP2's correction to the basis limit and ωB97M-V's solvation. The separate reactants are the cluster alone, and the etchant with its waters, each at 1 mol/L but for water, which is pure. Every method's barrier is along the path whose top is the lowest found by ωB97M-V, though it may start from a minimum beside that path, and every method's highest free energy is on that same path, which needn't be the lowest by the other methods. These calculations missed their check against measurements. ωB97M-V's barriers are 13 kJ/mol (17%) off on average for molecules in water, and order 49 of 53 clearly different pairs rightly, but its differences are about as far off as the measured ones are large. Against films' etch rates it's 27 kJ/mol (30%) off for Si, Ge and their compounds, and 44 (54%) too low for metals' oxides. It orders only 24 of 35 clear pairs of films rightly, and wrongly makes nitride faster than silica in dilute HF, and Ge slower than Si in H₂O₂."], "members": [{"member": "Ge(OH)₃–OGe(OH)₃", "ωB97M-V": 50.2, "PBE0-D3(BJ)": 47.2, "r²SCAN-D4": 34.4, "LC-ωPBE-D3(BJ)": 62.1, "ωB97M-V in C-PCM": 33.3}, {"member": "Ge(OH)F₂–OGe(OH)₃", "ωB97M-V": 5.0, "PBE0-D3(BJ)": 1.8, "r²SCAN-D4": -8.5, "LC-ωPBE-D3(BJ)": 9.7, "ωB97M-V in C-PCM": -6.2}, {"member": "GeF₃–OGe(OH)₃", "ωB97M-V": 15.3, "PBE0-D3(BJ)": 9.7, "r²SCAN-D4": 2.8, "LC-ωPBE-D3(BJ)": 20.9, "ωB97M-V in C-PCM": 9.8}], "agreement": {"margin": 4.0, "all methods": {"on_each_member's_sign": {"agree": 1, "disagree": 1, "too_close_to_tell": 1}, "on_each_pair's_order": {"agree": 3, "disagree": 0}}, "PBE0-D3(BJ) against ωB97M-V": {"on_each_member's_sign": {"agree": 2, "disagree": 0, "too_close_to_tell": 1}, "on_each_pair's_order": {"agree": 3, "disagree": 0}, "mean_difference": -3.93, "mean_absolute_difference_as_percent_of_the_mean_size": 16.7, "mean_absolute_difference_in_changes_between_members_as_percent_of_their_mean_size": 5.8}, "r²SCAN-D4 against ωB97M-V": {"on_each_member's_sign": {"agree": 1, "disagree": 1, "too_close_to_tell": 1}, "on_each_pair's_order": {"agree": 3, "disagree": 0}, "mean_difference": -13.9, "mean_absolute_difference_as_percent_of_the_mean_size": 59.3, "mean_absolute_difference_in_changes_between_members_as_percent_of_their_mean_size": 7.3}, "LC-ωPBE-D3(BJ) against ωB97M-V": {"on_each_member's_sign": {"agree": 3, "disagree": 0}, "on_each_pair's_order": {"agree": 3, "disagree": 0}, "mean_difference": 7.4, "mean_absolute_difference_as_percent_of_the_mean_size": 31.5, "mean_absolute_difference_in_changes_between_members_as_percent_of_their_mean_size": 15.9}, "ωB97M-V in C-PCM against ωB97M-V": {"on_each_member's_sign": {"agree": 2, "disagree": 1}, "on_each_pair's_order": {"agree": 3, "disagree": 0}, "mean_difference": -11.2, "mean_absolute_difference_as_percent_of_the_mean_size": 47.7, "mean_absolute_difference_in_changes_between_members_as_percent_of_their_mean_size": 25.2}}}]}